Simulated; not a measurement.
{"material": "Fm-3m Pt(110) on P2₁/m Bi₂In₄S₉(001)", "family": "metals on semiconductors and insulators", "design": {"substrate": "Bi2In4S9", "film": "Pt", "fit": 1}, "method": "One abrupt interface between two stoichiometric slabs in vacuum, at 0 K, with the film strained to the substrate. Indices are on the axes of each space group's standard setting. Each crystal was relaxed beforehand in r²SCAN+rVV10 in VASP. The learned potential PET-MAD ranked its faces and endings, and with D3 chose the arrangement, and but for magnetic metals and some other magnets set the film's thinning and inner displacements and each slab's far face, which DFT holds as they are. r²SCAN+rVV10 in our DFT code (PAW, 480 eV, dipole correction) relaxed up to 6 Å on each side of the interface, and the same atoms of each slab alone, for up to three pairs of endings. The values are those of the pair with the highest work of separation less the cost of its two cuts, which is the potential's less what the bare slabs gain in DFT. Band edges are those of the unstrained bulk crystals in HSE06, plus any spin–orbit shift, lined up by the atoms' potentials in each slab's middle, and followed to the interface along any field there. The spin–orbit shifts of Bi₂In₄S₉ are HSE06's own, on that build. They're how far the whole zone's edges move, against the mean potential, when the coupling is turned on.", "check_against_measurements": {"summary": "The barriers were compared with published measurements on 249 pairs, whatever face was measured and with a pair's two barriers related by its measured gap, and were 0.45 eV off for electrons and 0.53 for holes (root mean square), with the largest misses on wide gaps. Their differences between two substrates under one metal beat predicting none, though for electrons only narrowly without the gaps of over 5 eV, but those between two metals on one substrate didn't: they were 0.44 eV off against 0.38, though 70% of those measured at 0.2 eV or more had the right sign. The works were compared with those of 62 pairs, mostly from liquid drops on ceramics or glass and then raised by 28% (the median by which the solid metals' calculated surface energies exceed their liquids' measured surface tensions), and were 0.76 J/m² too high on average, most of all on nitrides, SiC and diamond, and their differences were worse than predicting none (1.04 against 0.54 J/m²). The dipole is unchecked. Where two metals' barriers were calculated to differ by 0.65 eV or more, the measured difference was typically a third of that, so a ranking of metals is the calculation's, and may not hold in real contacts. The 25 electron barriers that were calculated at 0.6 eV or less, with 1.5 eV or more for holes, were 0.5 eV too low on average. About a fifth of the library was added after this comparison: most of its magnets, ordered alloys and semimetals, every crystal of over 24 atoms, and those with Pr, Nd or a noble gas. Eleven electron barriers with those metals, seven of them Cr's, were then 0.77 eV off, or 0.43 without Cr on BN, which was 2.2 eV too low. Three more were stopped unfinished.", "properties": {"electron barrier": {"bar": "missed, with an error in a change of substrate of 0.63 eV, against a bar of 0.40 and 1.31 for predicting no change", "least_change_taken_as_resolved": "0.65 eV"}, "hole barrier": {"bar": "missed, with an error in a change of substrate of 0.80 eV, against a bar of 0.40 and 1.71 for predicting no change", "least_change_taken_as_resolved": "0.8 eV"}}, "failed": {"a barrier's change between two metals on one substrate": "an error of 0.44 eV, against a bar of 0.40 and 0.38 for predicting no change", "work of separation": "an error in a change of 1.04 J/m², against a bar of 0.45 and 0.54 for predicting no change"}}, "known_limit": "Against measurements of liquid metals on crystals with a gap, this method's works of separation did worse than predicting no change. They are those of ideal, clean faces, and can be many times the measured ones, above all on diamond, SiC and nitrides.", "warnings": ["Only those faces of Bi₂In₄S₉ that have small cells were tried, so it may have one of lower energy.", "Nothing tests how far the two crystals would react in time, or whether this interface could be grown. Other faces, endings or oxygen contents can give very different values."], "caution": "Some of these results are doubtful; see the notes after them.", "substrate": {"formula": "Bi2In4S9", "space_group": "P2_1/m", "lattice_lengths_A": [11.127, 3.925, 16.244], "face": "(001)", "cells_in_the_ending": 1, "outer_planes_before_relaxing": "S, BiS at 0.4 Å, In at 0.8 Å, S at 1.8 Å", "on_the_relaxed_bare_face": "each element's outermost atom lies at a depth of 0.0 Å for S, 0.9 Å for In and 1.4 Å for Bi", "hse06_gap_eV": 2.17, "r2scan_rvv10_gap_without_spin_orbit_coupling_eV": 2.06, "spin_orbit_coupling_included": true, "bare_ionisation_energy_eV": 6.45, "bare_electron_affinity_eV": 4.27}, "film": {"formula": "Pt", "space_group": "Fm-3m", "lattice_lengths_A": [3.935, 3.935, 3.935], "face": "(110)", "cells_in_the_ending": 1, "outer_planes_before_relaxing": "Pt, Pt at 1.4 Å, Pt at 2.8 Å", "note": "The lattice lengths are the unstrained crystal's, and the bare levels the strained film's.", "bare_work_function_eV": 5.44}, "fit": "4 cells of Pt(110) on 1 of Bi₂In₄S₉(001), with [001] along [010], in 43.7 Å² and 96 atoms; the film is strained by +0.0% and −0.3% in the plane and +0.5% along its normal", "values": {"electron_barrier_eV": 0.72, "hole_barrier_eV": 1.46, "work_of_separation_J_per_m2": 2.09, "shortest_distance_across_A": 2.28, "interface_dipole_eV": 0.45}, "standard_errors": {}, "definitions": {"electron_barrier_eV": "The substrate's conduction edge less the Fermi level.", "hole_barrier_eV": "The Fermi level less the substrate's valence edge.", "work_of_separation_J_per_m2": "The energy to part the interface into two relaxed slabs, with the film still strained.", "shortest_distance_across_A": "The shortest distance between an atom of the substrate and one of the film.", "interface_dipole_eV": "How far joining raises the film's levels against the substrate's, from where a common vacuum level puts them."}, "search": ["the learned potential PET-MAD, with D3's dispersion, relaxed 30 placings of 3 pairs of endings, and has a work of separation of 2.14 J/m² for this one", "Bi₂In₄S₉ ends, before relaxing and in one cell of its face, in S, BiS at 0.4 Å, In at 0.8 Å, S at 1.8 Å"], "other_endings": ["in the same DFT with Bi₂In₄S₉ ending in Bi, InS₂ at 0.3 Å, S at 0.7 Å, S at 2.6 Å, which ranks 0.14 J/m² behind: electron barrier 0.80 eV, hole barrier 1.37 eV, dipole +0.53 eV and work of separation 1.98 J/m², with a bare ionisation energy of 6.28 eV for Bi₂In₄S₉ and Pt–S nearest across (its joined cell's furthest atom, of S, moved 0.74 Å)", "in the same DFT with Bi₂In₄S₉ ending in Bi, S at 0.3 Å, S at 2.6 Å, InS at 3.0 Å (the cut goes through a plane of InS₂, and leaves it partly filled, with S), which ranks 0.71 J/m² behind: electron barrier 1.69 eV, hole barrier 0.48 eV, dipole +1.21 eV and work of separation 1.47 J/m², with a bare ionisation energy of 4.72 eV for Bi₂In₄S₉ and Pt–S nearest across (its joined cell's furthest atom, of S, moved 1.05 Å; less sure, for states deep in a bare slab's gap, a rearranged bare slab and the start of a reaction or of mixing)"], "bonding": "shortest distance across 2.28 Å (Pt–S, the film's atom first); contacts within 1.17 times their covalent radii and 0.7 Å of both atoms' shortest: Pt–S 11.4 per nm² at 2.28–2.47 Å, Pt–In 11.4 per nm² at 2.72–3.06 Å, Pt–Bi 4.6 per nm² at 2.91–2.96 Å", "structure": {"cell_A": [[3.925, 0.0, 0.0], [0.0, 11.127, 0.0], [0.0, 0.0, 57.6]], "symbols": "S S Bi In S In S S S In Bi S S In S S In S S Bi In S S S In S In Bi S S S S Bi In S In S S S In Bi S S In S S In S S Bi In S S S In S In Bi S S Pt Pt Pt Pt Pt Pt Pt Pt Pt Pt Pt Pt Pt Pt Pt Pt Pt Pt Pt Pt Pt Pt Pt Pt Pt Pt Pt Pt Pt Pt Pt Pt Pt Pt Pt Pt", "substrate_atoms": 60, "positions_from_the_learned_potential_A": [[2.93, 2.21, 7.14], [0.99, 8.76, 7.65], [0.99, 0.07, 8.55], [0.97, 3.62, 8.02], [2.94, 5.41, 8.44], [2.95, 7.98, 9.25], [2.95, 10.5, 10.21], [0.98, 3.0, 10.5], [0.98, 7.21, 10.8], [2.94, 4.55, 10.88], [0.98, 10.96, 12.93], [2.94, 5.21, 13.26], [2.94, 1.67, 13.27], [0.98, 6.85, 13.3], [2.94, 8.85, 13.65], [0.98, 10.97, 15.51], [2.94, 1.84, 15.86], [0.98, 7.02, 15.89], [0.98, 3.49, 15.91], [2.94, 8.86, 16.24], [0.98, 4.77, 17.99], [2.94, 0.72, 18.11], [2.94, 6.06, 18.78], [0.98, 9.23, 19.63], [0.98, 0.73, 19.72], [0.98, 3.29, 20.1], [2.94, 4.76, 21.13], [2.94, 8.91, 21.43], [2.94, 0.43, 21.61], [0.98, 6.32, 21.95], [2.94, 3.59, 23.41], [0.98, 9.48, 23.75], [0.98, 1.0, 23.93], [0.98, 5.15, 24.23], [2.94, 6.63, 25.26], [2.94, 9.18, 25.64], [2.94, 0.69, 25.73], [0.98, 3.85, 26.58], [0.98, 9.19, 27.25], [2.94, 5.14, 27.37], [0.98, 1.05, 29.12], [2.94, 6.42, 29.46], [2.94, 2.89, 29.47], [0.98, 8.07, 29.5], [2.94, 10.07, 29.85], [0.98, 1.06, 31.71], [2.94, 3.06, 32.06], [0.98, 8.24, 32.09], [0.98, 4.71, 32.1], [2.94, 10.08, 32.44], [0.84, 5.27, 34.49], [3.11, 2.81, 34.56], [2.82, 6.52, 35.36], [0.93, 10.52, 35.19], [1.19, 1.73, 35.8], [0.91, 3.89, 37.17], [2.84, 5.5, 37.82], [2.87, 9.8, 37.19], [2.79, 1.21, 37.98], [0.91, 7.84, 37.63], [0.87, 0.94, 50.46], [2.83, 2.33, 49.28], [0.87, 3.72, 47.78], [2.83, 2.33, 46.39], [0.87, 0.94, 45.02], [2.83, 2.33, 43.64], [0.87, 0.93, 42.24], [2.84, 2.3, 40.87], [0.88, 0.98, 39.36], [0.87, 3.72, 50.46], [2.83, 5.11, 49.28], [0.87, 6.5, 47.78], [2.83, 5.11, 46.39], [0.87, 3.72, 45.02], [2.83, 5.12, 43.62], [0.87, 3.71, 42.2], [2.83, 5.13, 40.85], [0.88, 3.7, 39.54], [0.87, 6.5, 50.46], [2.83, 7.89, 49.28], [0.87, 9.29, 47.78], [2.83, 7.9, 46.39], [0.87, 6.5, 45.02], [2.83, 7.9, 43.61], [0.87, 6.52, 42.21], [2.83, 7.93, 40.79], [0.86, 6.46, 39.45], [0.87, 9.28, 50.46], [2.83, 10.68, 49.28], [0.87, 0.94, 47.78], [2.83, 10.68, 46.39], [0.87, 9.29, 45.02], [2.83, 10.67, 43.61], [0.87, 9.31, 42.18], [2.84, 10.7, 40.78], [0.88, 9.37, 39.37]], "relaxed_positions_A": [[2.93, 2.21, 7.14], [0.99, 8.76, 7.65], [0.99, 0.07, 8.55], [0.97, 3.62, 8.02], [2.94, 5.41, 8.44], [2.95, 7.98, 9.25], [2.95, 10.5, 10.21], [0.98, 3.0, 10.5], [0.98, 7.21, 10.8], [2.94, 4.55, 10.88], [0.98, 10.96, 12.93], [2.94, 5.21, 13.26], [2.94, 1.67, 13.27], [0.98, 6.85, 13.3], [2.94, 8.85, 13.65], [0.98, 10.97, 15.51], [2.94, 1.84, 15.86], [0.98, 7.02, 15.89], [0.98, 3.49, 15.91], [2.94, 8.86, 16.24], [0.98, 4.77, 17.99], [2.94, 0.72, 18.11], [2.94, 6.06, 18.78], [0.98, 9.23, 19.63], [0.98, 0.73, 19.72], [0.98, 3.29, 20.1], [2.94, 4.76, 21.13], [2.94, 8.91, 21.43], [2.94, 0.43, 21.61], [0.98, 6.32, 21.95], [2.94, 3.59, 23.41], [0.98, 9.48, 23.75], [0.98, 1.0, 23.93], [0.98, 5.15, 24.23], [2.94, 6.63, 25.26], [2.94, 9.18, 25.64], [2.94, 0.69, 25.73], [0.98, 3.85, 26.58], [0.98, 9.19, 27.25], [2.94, 5.14, 27.37], [0.98, 1.05, 29.12], [2.94, 6.42, 29.46], [2.94, 2.89, 29.47], [0.98, 8.07, 29.5], [2.94, 10.07, 29.85], [0.98, 1.06, 31.71], [2.94, 3.06, 32.06], [0.98, 8.24, 32.09], [0.98, 4.71, 32.1], [2.94, 10.08, 32.44], [0.82, 5.32, 34.47], [3.11, 2.79, 34.54], [2.8, 6.5, 35.38], [0.92, 10.49, 35.19], [1.19, 1.7, 35.78], [0.87, 3.85, 37.14], [2.83, 5.42, 37.92], [2.87, 9.77, 37.25], [2.79, 1.21, 37.98], [0.91, 7.82, 37.64], [0.88, 0.95, 50.47], [2.84, 2.34, 49.28], [0.87, 3.74, 47.78], [2.83, 2.35, 46.39], [0.87, 0.95, 45.03], [2.84, 2.35, 43.65], [0.89, 0.95, 42.26], [2.85, 2.32, 40.88], [0.89, 0.99, 39.38], [0.88, 3.73, 50.47], [2.84, 5.12, 49.28], [0.87, 6.52, 47.78], [2.83, 5.13, 46.39], [0.87, 3.74, 45.03], [2.84, 5.13, 43.64], [0.88, 3.72, 42.22], [2.84, 5.14, 40.91], [0.88, 3.71, 39.51], [0.88, 6.51, 50.47], [2.84, 7.91, 49.28], [0.87, 9.3, 47.78], [2.83, 7.91, 46.39], [0.87, 6.52, 45.03], [2.83, 7.92, 43.62], [0.87, 6.53, 42.26], [2.83, 7.94, 40.84], [0.86, 6.48, 39.48], [0.88, 9.3, 50.47], [2.84, 10.69, 49.28], [0.87, 0.95, 47.78], [2.83, 10.69, 46.39], [0.87, 9.3, 45.03], [2.84, 10.69, 43.63], [0.87, 9.33, 42.21], [2.85, 10.71, 40.82], [0.87, 9.36, 39.39]], "largest_force_eV_per_A": 0.019}, "notes_on_the_results": {"warnings": ["The comparison with measurements had no search of the whole zone, and took every spin–orbit shift from r²SCAN, so it doesn't test how the edges of Bi₂In₄S₉ are found here."]}, "run_times": ["structure search with the learned potential PET-MAD and D3 (96 atoms): 196 s on 16 vCPUs (AMD EPYC).", "r²SCAN+rVV10 potentials and edges of a bulk crystal in our DFT code (30 atoms): 28 s on 16 vCPUs (AMD EPYC).", "HSE06 band edges of a bulk crystal in our DFT code (30 atoms): 12 s on 60 vCPUs (AMD EPYC).", "r²SCAN+rVV10 relaxation of a slab in our DFT code, 7 runs (36 to 96 atoms): 54 to 296 s each on 16 vCPUs (AMD EPYC).", "r²SCAN+rVV10 single point of a slab in our DFT code, 7 runs (36 to 96 atoms): 50 to 388 s each on 16 vCPUs (AMD EPYC, Intel Xeon).", "HSE06 band edges of Bi₂In₄S₉, at listed points and over the zone, in our DFT code (30 atoms): 33 s on 16 vCPUs (AMD EPYC).", "HSE06 band edges of Bi₂In₄S₉ over the zone, without and with spin–orbit coupling, each started from r²SCAN, in our DFT code (30 atoms): 1,197 s on 16 vCPUs (Intel Xeon)."]}